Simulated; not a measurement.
{"property": "local vibrational modes of a defect", "host": "wurtzite AlN", "formula": "AlN", "defect": "P on a site of Al", "symbol": "P_Al", "charge": "-2", "space_group_of_the_host": "P6_3mc", "series": ["Local modes of an atom on a site of Al in wurtzite AlN", "Local modes of P_Al in wurtzite AlN, by charge", "Local modes of P_Al(-2) across hosts"], "method": "Every value is calculated by DFT, and not measured, in the plane-wave PAW program VASP 6.6.1, and is in the meta-GGA r²SCAN unless it's under another method's name. The cell has 72 sites, on the lattice of r²SCAN in our DFT code, with one mean-value k-point, a cutoff of 500 eV and the PAW files Al, N_GW_new and P_GW. Its charge has a uniform background, and its forces no correction for that. Each run began with a rough one in PBEsol, from neutral atoms, whose mismatch in charge can set off a BRMIX warning there. The form and spin that it starts from were the lowest at this charge in HSE06, in a search of many sites, shapes and spins in our DFT code, in which this charge is stable for some Fermi levels. That leaves out states whose carrier spreads into the host's bands. Such a search misses a lower form in about 4% of cases. r²SCAN relaxed that start, and moved the light atom (P#1) by ±0.02 Å along three axes. The other force constants began as the perfect supercell's in r²SCAN, with guessed springs for new bonds. Those that a local mode needs were then calculated, by further moves along it, until at least 95% of it lay along calculated moves. That analysis is by our own code. To compare methods, the screened hybrid HSE06 and the GGAs PBEsol and RPBE were each set to relax the defect in that cell, and to move one light atom there along its stiffest axis. All keep that one lattice. Each method's own would change its values. There is no dispersion term, spin–orbit coupling, temperature or zero-point expansion of the lattice.", "lab_check": "For modes of heavier atoms, r²SCAN passed a check against 45 measured lines in semiconductors, with none in an oxide. It found no mode for one. Its harmonic values of the rest were 2.0% off on average and 9% at worst, and its changes between defects in one host were 8% off, with the right sign in 269 of the 270 that were over 3%. HSE06 was about 2% off, and PBEsol and RPBE 3 to 4% too low. Over both H and heavier atoms, 45 isotope shifts were 4.6% off. Most of the measured lines were read in abstracts, reviews and tables, and no mode in a gap of the host's bands was among them.", "known_error": "In 95 defects in oxides, nitrides and other crystals with wide gaps, a cell of about twice this size changed local modes by 0.5% on average and 2.6% at most, but for one that relaxed otherwise. A 2×2×2 k-mesh changed those of about 120 defects by 0.2% on average and 3% at most. Harder PAW files at 950 eV changed 115 defects' modes by 0.5% on average and 7% at most. Moving every atom changed three defects' by at most 0.2%. A mode near a band's edge can count as local in one cell and not in another, and one can be missed if it's weakly localised, above all in a gap, or if it lies mostly on a displaced neighbour. Under 1,000 cm⁻¹ HSE06's values, which come from its forces, are now and then rough. ", "definitions": "A local mode here lies outside the perfect crystal's phonon bands (over 1% above their top, or in a gap and 2.5% clear of them), and has at least 30% of its kinetic energy on the light atoms and their neighbours. The defect's other atoms may have modes of their own, which are given apart, and only where they were calculated and lie over 2% above the bands. The point group is that of the atoms within about 3 Å of the defect, to 0.05 Å. Modes that it makes degenerate are given as one, at their mean, since the cell's shape and its k-points can split them, and can lower the point group too. Wavenumbers are harmonic unless they're called anharmonic, and are for each element's commonest isotope. Whether a mode shows in infrared absorption or Raman scattering isn't calculated. A light atom's force constants and own wavenumbers are with every other atom held, along its three principal axes, and aren't lines of a spectrum. Its quartiles are those of the wavenumbers among which its kinetic energy along that axis is shared once all atoms move. Inside the host's bands these are rough, since they rest mostly on the perfect crystal's force constants, and are no sharp lines. A small v is a vacancy.", "structure_in_r²SCAN": {"shape": "One P lies 0.61 Å from a 4-fold site of Al, with 2 N at 1.84 Å and 2 Al at 2.52 to 2.53 Å. Of the host's other atoms, these have drawn together: Al–N from 3.08 to 2.02 Å.", "point_group": "Cs", "atoms_Å": {"P#1": "0.000 0.000 0.000", "N#2": "-1.090 -1.184 -0.898", "N#3": "0.497 1.542 -0.882", "Al#4": "-2.512 -0.206 -0.103", "Al#5": "-1.050 2.303 -0.098", "N#6": "0.544 -0.284 2.582"}, "largest_force_left_eV/Å": 0.01}, "electrons_in_r²SCAN": {"net_spin_μB": 0, "least_gap_within_one_spin_at_the_k_point_eV": 2.33, "energies_of_other_net_spins_above_it_unrelaxed_eV": {"2 μB": 2.01}}, "top_of_the_host's_phonon_bands_in_r²SCAN": "898 cm⁻¹, from the force constants of a perfect cell of 160 sites. Those lack the long-range field of the longest longitudinal optical waves, which may lie higher, or in a gap. Without that field a gap among the optical bands can also close, and a mode in it then isn't listed.", "local_modes": "In r²SCAN none was found about P#1, whose motion is shared among the host's own modes, or only weakly localised.", "light_atoms_in_r²SCAN": [{"atom": "P#1", "neighbours_Å": {"N#2": 1.843, "N#3": 1.845, "Al#4": 2.522, "Al#5": 2.533}, "principal_axes": [{"axis": "0.04 0.00 1.00", "force_constant_eV/Å²": 18.1, "own_wavenumber_cm⁻¹": 399, "quartiles_cm⁻¹": [270, 350, 440]}, {"axis": "0.58 0.82 -0.02", "force_constant_eV/Å²": 13.9, "own_wavenumber_cm⁻¹": 349, "quartiles_cm⁻¹": [160, 230, 450]}, {"axis": "0.82 -0.58 -0.03", "force_constant_eV/Å²": 12.6, "own_wavenumber_cm⁻¹": 332, "quartiles_cm⁻¹": [240, 320, 370]}]}], "own_wavenumber_of_P#1_along_its_stiffest_axis": {"by_method_cm⁻¹": {"r²SCAN": 399, "HSE06": 407, "PBEsol": 385, "RPBE": 386}, "methods'_range_as_%_of_their_mean": 5.7}, "bonds_by_method_Å": {"mean from P#1 to N#2 and N#3": {"r²SCAN": 1.844, "HSE06": 1.833, "PBEsol": 1.845, "RPBE": 1.852}}, "host_crystal": {"primitive_cell_Å": ["3.1071 0.0000 0.0000", "-1.5536 2.6908 0.0000", "0.0000 0.0000 4.9789"], "supercell_matrices": {"72 sites": [[-3, -1, -1], [3, 1, -1], [0, -3, 1]]}}, "run_times": ["r²SCAN relaxation, force constants and local modes, in VASP, in the small cell (72 atoms): 912 s on 16 vCPUs (AMD EPYC).", "HSE06 relaxation and displacements, in VASP, in the small cell (72 atoms): 754 s on 16 vCPUs (AMD EPYC).", "PBEsol relaxation and displacements, in VASP, in the small cell (72 atoms): 132 s on 16 vCPUs (Intel Xeon).", "RPBE relaxation and displacements, in VASP, in the small cell (72 atoms): 113 s on 16 vCPUs (AMD EPYC).", "r²SCAN single point at another spin, in VASP, in the small cell (72 atoms): 97 s on 16 vCPUs (AMD EPYC)."]}